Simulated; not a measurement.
{"formula": "Sc6Mg2CN", "space_group": "Fm-3m", "property": "Bader charges", "method": {"name": "r²SCAN, with Bader's analysis of the density", "program": "our DFT code", "known_error": "In our tests on over 100 crystals, our DFT code's and VASP's mean charges of an element differed by 0.01 e in the median, and by about 0.3 e at most, in perchlorates, where our DFT code's match a calculation with all the electrons."}, "notes": ["A Bader charge is not an oxidation state: in a salt it's usually smaller, and in an alloy it also counts how the atoms share the space.", "Our own script averages the atoms' charges, and gives any maximum of the density on a bond between two like atoms of a non-metal or metalloid to those atoms.", "Electrons between the atoms, as in an electride, count as an atom's unless the density has a maximum there."], "caution": "The crystal's structure or ground state is in some doubt; see the notes after the results.", "structure": {"cell": {"a": 9.122}, "sites": [["Sc", "24e", 0.2509, 0, 0], ["Mg", "8c", 0.25, 0.25, 0.25], ["C", "4a", 0, 0, 0], ["N", "4b", 0.5, 0.5, 0.5]], "relaxed_in": "r²SCAN", "starting_structure": "a guess, made by putting other elements into another crystal's structure, and relaxing or resizing it with learned potentials"}, "values": {"mean_charges_e": {"Sc": 1.25, "Mg": -1.43, "C": -2.51, "N": -2.11}, "mean_basin_volumes_Å3": {"Sc": 14.8, "Mg": 32.5, "C": 19.8, "N": 16.3}}, "ground_state": {"method": "r²SCAN", "program": "our DFT code", "energy_above_hull_meV_per_atom": 0, "magnetic_order": "ferromagnetic"}, "notes_on_the_results": {"notes": ["The remaining notes are on the crystal's structure and ground state.", "DFT often gives a metal weak moments that the real one lacks, so this one's may not be real."]}, "run_times": {"this_property": ["Our DFT code, r²SCAN single point with Bader charges (10 atoms, 8×8×8 k-mesh, spin-polarised): 31 s on 4 vCPUs (AMD EPYC)."]}}